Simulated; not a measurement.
{"material": "Pmc2₁ ScAlN₂(110) [wurtzite (10-10)] on I-42m Cu₂HgSiTe₄(110)", "family": "junctions of semiconductors and insulators", "design": {"substrate": "Cu2HgSiTe4", "film": "ScAlN2", "fit": 1}, "method": "One abrupt interface between two stoichiometric slabs in vacuum, at 0 K, with the film strained to the substrate. Indices are on the axes of each space group's standard setting. Each crystal was relaxed beforehand in r²SCAN+rVV10 in VASP. The learned potential PET-MAD ranked its faces and endings, and with D3 chose the arrangement, and but for magnetic metals and some other magnets set the film's thinning and inner displacements and each slab's far face, which DFT holds as they are. r²SCAN+rVV10 in our DFT code (PAW, 480 eV, dipole correction) relaxed up to 6 Å on each side of the interface, and the same atoms of each slab alone, for up to three pairs of endings. The values are those of the pair with the highest work of separation less the cost of its two cuts, which is the potential's less what the bare slabs gain in DFT. Band edges are those of the unstrained bulk crystals in HSE06, plus any spin–orbit shift from r²SCAN in VASP, lined up by the atoms' potentials in each slab's middle, and followed to the interface along any field there.", "check_against_measurements": {"summary": "The valence offsets were compared with published measurements on 103 pairs, whatever face was measured, and the conduction offsets on 40, many of them derived from measured gaps. They were 0.91 and 0.93 eV off (root mean square). Half of the valence offsets were within 0.38 eV, but 19 missed by over 1 eV, and the worst by 3.9 eV. Sorted afterwards, those with a face that is said to be made neutral by a partly filled plane, or with a warning of a field, did no better than predicting no change, and those with a gap of over 6 eV were about 1.2 eV off. The work and the dipole are unchecked. About a fifth of the library was added after this comparison: most of its magnets, ordered alloys and semimetals, every crystal of over 24 atoms, and those with Pr, Nd or a noble gas.", "properties": {"valence offset": {"bar": "missed, with a mean error in a change of 0.92 eV, against a bar of 0.35 and 1.76 for predicting no change", "least_change_taken_as_resolved": "0.95 eV"}, "conduction offset": {"bar": "missed, with a mean error in a change of 0.70 eV, against a bar of 0.35 and 1.42 for predicting no change", "least_change_taken_as_resolved": "0.95 eV"}}}, "known_limit": "Our DFT code often warns that a k-mesh, which is shifted off Γ, lacks the crystal's symmetry. For 107 bulk crystals with that warning, the HSE06 gaps were within 0.1 eV of VASP's. Its effect on the slabs is untested.", "warnings": ["Spin–orbit coupling may close or invert Cu₂HgSiTe₄'s gap, which these edges don't allow for, so they may be out by a few tenths of an eV.", "ScAlN₂ is a small ordered cell, which stands for a crystal whose mixed atoms are usually disordered. Its gap and band edges may differ from a random one's by a few tenths of an eV.", "Nothing tests how far the two crystals would react in time, or whether this interface could be grown. Other faces, endings or oxygen contents can give very different values."], "caution": "Some of these results are doubtful; see the notes after them.", "substrate": {"formula": "Cu2HgSiTe4", "space_group": "I-42m", "lattice_lengths_A": [6.121, 6.121, 11.793], "face": "(110)", "cells_in_the_ending": 1, "outer_planes_before_relaxing": "CuTe, HgSiTe₂ at 2.2 Å (the cut goes through a plane of Cu₂Te₂, and leaves it partly filled, with CuTe)", "on_the_relaxed_bare_face": "each element's outermost atom lies at a depth of 0.0 Å for Te, 0.8 Å for Cu, 2.1 Å for Si and 2.8 Å for Hg", "hse06_gap_eV": 0.69, "r2scan_rvv10_gap_without_spin_orbit_coupling_eV": 0.3, "spin_orbit_coupling_included": true, "bare_ionisation_energy_eV": 5.21, "bare_electron_affinity_eV": 4.51}, "film": {"formula": "ScAlN2", "space_group": "Pmc2_1", "lattice_lengths_A": [3.322, 5.916, 4.934], "face": "(110)", "cells_in_the_ending": 1, "outer_planes_before_relaxing": "ScAlN₂, ScAlN₂ at 1.0 Å, ScAlN₂ at 3.0 Å", "on_the_relaxed_bare_face": "each element's outermost atom lies at a depth of 0.0 Å for Sc, 0.1 Å for N and 0.4 Å for Al", "note": "The lattice lengths are the unstrained crystal's, and the bare levels the strained film's.", "hse06_gap_eV": 4.21, "r2scan_rvv10_gap_without_spin_orbit_coupling_eV": 3.37, "spin_orbit_coupling_included": false, "bare_ionisation_energy_eV": 5.22, "bare_electron_affinity_eV": 1.01}, "fit": "3 cells of ScAlN₂(110) on 2 of Cu₂HgSiTe₄(110), with [1-11] along [1-10], in 102.1 Å² and 264 atoms; the film is strained by +3.6% and −1.8% in the plane and −1.4% along its normal", "values": {"valence_offset_eV": -1.0, "conduction_offset_eV": 2.51, "work_of_separation_J_per_m2": 0.89, "shortest_distance_across_A": 1.88, "interface_dipole_eV": -0.99, "alignment": "straddling (type I), with the lower conduction edge in Cu₂HgSiTe₄ and the higher valence edge in Cu₂HgSiTe₄"}, "standard_errors": {}, "definitions": {"valence_offset_eV": "The film's valence edge less the substrate's.", "conduction_offset_eV": "The film's conduction edge less the substrate's.", "work_of_separation_J_per_m2": "The energy to part the interface into two relaxed slabs, with the film still strained.", "shortest_distance_across_A": "The shortest distance between an atom of the substrate and one of the film.", "interface_dipole_eV": "How far joining raises the film's levels against the substrate's, from where a common vacuum level puts them."}, "search": ["the learned potential PET-MAD, with D3's dispersion, relaxed 32 placings, and has a work of separation of 0.93 J/m² for this one", "Cu₂HgSiTe₄ ends, before relaxing and in one cell of its face, in CuTe, HgSiTe₂ at 2.2 Å (the cut goes through a plane of Cu₂Te₂, and leaves it partly filled, with CuTe)", "ScAlN₂ ends, before relaxing and in one cell of its face, in ScAlN₂, ScAlN₂ at 1.0 Å, ScAlN₂ at 3.0 Å", "ScAlN₂'s indices are on its ordered cell's axes, and its (110) is the (10-10) face of its parent wurtzite"], "other_endings": [], "bonding": "shortest distance across 1.88 Å (N–Cu, the film's atom first); contacts within 1.17 times their covalent radii and 0.7 Å of both atoms' shortest: N–Cu 2.0 per nm² at 1.88–1.89 Å, Al–Cu 1.0 per nm² at 2.58 Å, Sc–Te 2.9 per nm² at 2.92–3.43 Å", "structure": {"cell_A": [[5.123, 6.979, 0.0], [-9.507, 6.979, 0.0], [0.0, 0.0, 60.48]], "symbols": "Cu Te Hg Si Te Te Te Cu Cu Te Hg Si Te Te Te Cu Cu Te Hg Si Te Te Te Cu Cu Te Hg Si Te Te Te Cu Cu Te Hg Si Te Te Te Cu Cu Te Hg Si Te Te Te Cu Cu Te Hg Si Te Te Te Cu Cu Te Hg Si Te Te Te Cu Cu Te Hg Si Te Te Te Cu Cu Te Hg Si Te Te Te Cu Cu Te Hg Si Te Te Te Cu Cu Te Hg Si Te Te Te Cu N Sc Al N N Al Sc N N Sc Al N N Al Sc N N Sc Al N N Al Sc N N Sc Al N N Al Sc N N Sc Al N N Al Sc N N Sc Al N N Al Sc N N Sc Al N N Al Sc N N Sc Al N N Al Sc N N Sc Al N N Al Sc N N Sc Al N N Al Sc N N Sc Al N N Al Sc N N Sc Al N N Al Sc N N Sc Al N N Al Sc N N Sc Al N N Al Sc N N Sc Al N N Al Sc N N Sc Al N N Al Sc N N Sc Al N N Al Sc N N Sc Al N N Al Sc N N Sc Al N N Al Sc N N Sc Al N N Al Sc N N Sc Al N N Al Sc N", "substrate_atoms": 96, "positions_from_the_learned_potential_A": [[-5.23, 7.48, 8.11], [-3.03, 7.94, 7.26], [-6.41, 10.48, 10.04], [5.09, 7.0, 9.38], [-7.08, 7.72, 9.68], [-4.01, 11.46, 9.23], [-3.42, 7.92, 11.46], [-1.23, 3.53, 11.56], [-5.76, 6.95, 11.74], [1.23, 4.42, 11.9], [0.0, 0.0, 13.85], [2.56, 3.49, 13.85], [-4.48, 11.12, 13.85], [-6.83, 7.92, 13.85], [1.27, 4.43, 15.83], [-5.85, 6.98, 16.01], [-1.1, 3.49, 16.01], [-3.48, 7.92, 16.2], [2.56, 3.49, 18.18], [0.0, 0.0, 18.18], [-7.05, 7.63, 18.18], [-4.27, 11.41, 18.18], [-3.48, 7.92, 20.16], [-1.1, 3.49, 20.34], [1.47, 6.98, 20.34], [1.27, 4.43, 20.52], [0.0, 0.0, 22.51], [2.56, 3.49, 22.51], [-4.48, 11.12, 22.51], [-6.83, 7.92, 22.51], [1.27, 4.43, 24.49], [-5.85, 6.98, 24.67], [-1.1, 3.49, 24.67], [-3.48, 7.92, 24.85], [2.56, 3.49, 26.84], [0.0, 0.0, 26.84], [-7.05, 7.63, 26.84], [-4.27, 11.41, 26.84], [-3.51, 7.93, 28.82], [-1.07, 3.49, 29.01], [-5.98, 7.11, 29.18], [1.3, 4.46, 29.08], [-8.97, 6.93, 30.71], [2.56, 3.68, 31.14], [-4.42, 11.16, 31.22], [-6.62, 8.14, 31.55], [0.97, 4.8, 32.65], [-3.38, 11.59, 33.46], [2.08, 7.48, 8.11], [-0.83, 0.96, 7.26], [-4.22, 3.5, 10.04], [-2.22, 7.0, 9.38], [0.24, 7.72, 9.68], [-1.82, 4.48, 9.23], [-1.23, 0.94, 11.46], [-3.42, 10.51, 11.56], [1.55, 6.95, 11.74], [-0.97, 11.4, 11.9], [-2.19, 6.98, 13.85], [-4.75, 3.49, 13.85], [-2.29, 4.14, 13.85], [0.48, 7.92, 13.85], [-0.92, 11.41, 15.83], [1.47, 6.98, 16.01], [-3.29, 10.47, 16.01], [3.83, 7.92, 16.2], [-4.75, 3.49, 18.18], [-2.19, 6.98, 18.18], [0.27, 7.63, 18.18], [-2.08, 4.43, 18.18], [3.83, 7.92, 20.16], [-3.29, 10.47, 20.34], [-5.85, 6.98, 20.34], [-0.92, 11.41, 20.52], [-2.19, 6.98, 22.51], [-4.75, 3.49, 22.51], [-2.29, 4.14, 22.51], [0.48, 7.92, 22.51], [-0.92, 11.41, 24.49], [1.47, 6.98, 24.67], [-3.29, 10.47, 24.67], [3.83, 7.92, 24.85], [-4.75, 3.49, 26.84], [-2.19, 6.98, 26.84], [0.27, 7.63, 26.84], [-2.08, 4.43, 26.84], [3.83, 7.91, 28.83], [-3.26, 10.48, 29.01], [1.36, 7.05, 29.11], [-6.05, 4.53, 29.07], [-1.78, 6.78, 30.71], [0.24, 10.42, 31.02], [-2.35, 4.03, 31.19], [0.61, 7.94, 31.41], [-5.91, 4.72, 32.88], [-1.3, 3.3, 33.34], [3.1, 6.68, 53.04], [2.55, 8.6, 53.22], [0.86, 2.66, 52.81], [-8.03, 8.02, 53.18], [0.7, 8.51, 52.35], [0.2, 10.35, 52.31], [5.05, 6.96, 52.34], [-0.91, 2.55, 52.24], [1.51, 5.99, 50.34], [0.95, 8.1, 50.32], [-0.79, 2.18, 50.32], [-0.11, 0.43, 50.31], [0.54, 3.24, 49.51], [0.06, 5.09, 49.43], [3.44, 6.38, 49.45], [-2.46, 2.0, 49.4], [-8.12, 7.73, 47.52], [0.78, 2.86, 47.51], [2.74, 8.6, 47.51], [3.39, 6.84, 47.45], [-1.07, 2.66, 46.65], [-1.54, 4.51, 46.58], [1.83, 5.8, 46.58], [1.05, 8.41, 46.56], [-0.19, 0.19, 44.67], [-0.8, 2.3, 44.65], [1.16, 8.04, 44.65], [1.82, 6.28, 44.6], [-2.65, 2.1, 43.79], [-3.12, 3.95, 43.72], [-7.79, 7.57, 43.73], [0.94, 3.2, 43.7], [3.35, 6.61, 41.81], [-2.37, 1.74, 41.8], [1.05, 2.84, 41.79], [-7.81, 8.05, 41.74], [0.9, 8.53, 40.93], [0.43, 10.37, 40.87], [-9.37, 7.01, 40.87], [-0.64, 2.64, 40.85], [1.74, 6.04, 38.97], [1.14, 8.15, 38.93], [-0.56, 2.28, 38.95], [0.09, 0.5, 38.88], [0.73, 3.3, 38.07], [0.29, 5.14, 38.07], [3.63, 6.44, 38.06], [-2.24, 2.09, 38.01], [-7.94, 7.91, 36.12], [0.94, 3.01, 36.04], [-2.2, 1.71, 36.07], [3.59, 6.93, 36.03], [-0.99, 2.83, 35.13], [-1.4, 4.6, 35.54], [2.05, 5.77, 35.15], [1.23, 8.46, 35.32], [-4.94, 9.01, 53.04], [-5.49, 10.93, 53.22], [-2.07, 11.96, 52.81], [-1.44, 10.34, 53.18], [2.16, 3.86, 52.35], [1.66, 5.7, 52.31], [-2.99, 9.29, 52.34], [-3.83, 11.85, 52.24], [-6.53, 8.32, 50.34], [2.41, 3.45, 50.32], [-3.71, 11.48, 50.32], [-3.04, 9.74, 50.31], [-7.51, 5.57, 49.51], [-7.99, 7.41, 49.43], [-4.61, 8.71, 49.45], [-5.39, 11.31, 49.4], [-1.54, 10.05, 47.52], [-2.14, 12.16, 47.51], [-5.3, 10.93, 47.51], [-4.65, 9.17, 47.45], [-3.99, 11.97, 46.65], [-4.46, 13.81, 46.58], [-6.21, 8.13, 46.58], [2.52, 3.76, 46.56], [-3.11, 9.49, 44.67], [-3.72, 11.61, 44.65], [-6.88, 10.37, 44.65], [-6.23, 8.61, 44.6], [-5.57, 11.41, 43.79], [3.47, 6.27, 43.72], [-1.21, 9.9, 43.73], [-7.11, 5.53, 43.7], [-4.69, 8.94, 41.81], [-5.3, 11.05, 41.8], [-7.0, 5.16, 41.79], [-1.22, 10.38, 41.74], [2.36, 3.87, 40.93], [1.89, 5.72, 40.87], [-2.79, 9.34, 40.87], [-3.56, 11.95, 40.85], [-6.31, 8.38, 38.96], [-6.91, 10.5, 38.91], [-3.46, 11.58, 38.95], [-2.83, 9.8, 38.88], [-7.32, 5.66, 38.05], [-7.75, 7.51, 38.03], [-4.41, 8.75, 38.05], [-5.14, 11.41, 38.05], [-1.27, 10.1, 36.15], [-6.98, 5.23, 36.06], [-5.07, 11.04, 36.14], [-4.43, 9.28, 36.02], [-3.79, 12.11, 35.22], [-9.32, 6.85, 35.56], [-6.06, 8.27, 35.13], [2.71, 3.88, 35.48], [-3.48, 4.35, 53.04], [-4.03, 6.28, 53.22], [-0.6, 7.31, 52.81], [0.02, 5.69, 53.18], [-5.88, 6.18, 52.35], [-6.39, 8.03, 52.31], [-1.53, 4.63, 52.34], [-2.37, 7.2, 52.24], [0.05, 10.65, 50.34], [-5.64, 5.78, 50.32], [-2.25, 6.83, 50.32], [-1.57, 5.09, 50.31], [-0.92, 7.89, 49.51], [-1.4, 9.74, 49.43], [-3.15, 4.06, 49.45], [-3.93, 6.65, 49.4], [-0.07, 5.4, 47.52], [-0.68, 7.51, 47.51], [-3.84, 6.28, 47.51], [-3.19, 4.52, 47.45], [-2.53, 7.31, 46.65], [-3.0, 9.16, 46.58], [0.37, 10.45, 46.58], [-5.53, 6.08, 46.56], [-1.65, 4.84, 44.67], [-2.26, 6.95, 44.65], [-5.42, 5.72, 44.65], [-4.77, 3.96, 44.6], [-4.11, 6.76, 43.79], [-4.58, 8.6, 43.72], [0.25, 5.24, 43.73], [-0.52, 7.85, 43.7], [-3.23, 4.28, 41.81], [-3.84, 6.4, 41.8], [-0.42, 7.49, 41.79], [0.24, 5.73, 41.74], [-5.69, 6.2, 40.93], [-6.16, 8.04, 40.87], [-1.32, 4.69, 40.87], [-2.1, 7.29, 40.85], [-4.86, 3.72, 38.98], [-5.46, 5.85, 38.93], [-2.01, 6.92, 38.95], [-1.39, 5.13, 38.88], [-0.7, 7.94, 38.09], [-1.16, 9.77, 38.06], [-3.0, 4.11, 38.06], [-3.7, 6.74, 38.07], [0.15, 5.43, 36.15], [-0.45, 7.52, 36.06], [-3.69, 6.4, 36.11], [-3.14, 4.59, 36.05], [-2.31, 7.34, 35.25], [-2.7, 9.07, 35.53], [-4.54, 3.35, 35.09], [-5.44, 6.44, 35.5]], "relaxed_positions_A": [[-5.23, 7.48, 8.11], [-3.03, 7.94, 7.26], [-6.41, 10.48, 10.04], [5.09, 7.0, 9.38], [-7.08, 7.72, 9.68], [-4.01, 11.46, 9.23], [-3.42, 7.92, 11.46], [-1.23, 3.53, 11.56], [-5.76, 6.95, 11.74], [1.23, 4.42, 11.9], [0.0, 0.0, 13.85], [2.56, 3.49, 13.85], [-4.48, 11.12, 13.85], [-6.83, 7.92, 13.85], [1.27, 4.43, 15.83], [-5.85, 6.98, 16.01], [-1.1, 3.49, 16.01], [-3.48, 7.92, 16.2], [2.56, 3.49, 18.18], [0.0, 0.0, 18.18], [-7.05, 7.63, 18.18], [-4.27, 11.41, 18.18], [-3.48, 7.92, 20.16], [-1.1, 3.49, 20.34], [1.47, 6.98, 20.34], [1.27, 4.43, 20.52], [0.0, 0.0, 22.51], [2.56, 3.49, 22.51], [-4.48, 11.12, 22.51], [-6.83, 7.92, 22.51], [1.27, 4.43, 24.49], [-5.85, 6.98, 24.67], [-1.1, 3.49, 24.67], [-3.48, 7.92, 24.85], [2.56, 3.49, 26.84], [0.0, 0.0, 26.84], [-7.05, 7.63, 26.84], [-4.27, 11.41, 26.84], [-3.5, 7.94, 28.84], [-1.09, 3.49, 29.01], [-5.94, 7.11, 29.14], [1.28, 4.46, 29.05], [-9.05, 6.85, 30.78], [2.52, 3.67, 31.11], [-4.43, 11.1, 31.28], [-6.67, 8.12, 31.48], [0.97, 4.8, 32.65], [-3.22, 11.62, 33.46], [2.08, 7.48, 8.11], [-0.83, 0.96, 7.26], [-4.22, 3.5, 10.04], [-2.22, 7.0, 9.38], [0.24, 7.72, 9.68], [-1.82, 4.48, 9.23], [-1.23, 0.94, 11.46], [-3.42, 10.51, 11.56], [1.55, 6.95, 11.74], [-0.97, 11.4, 11.9], [-2.19, 6.98, 13.85], [-4.75, 3.49, 13.85], [-2.29, 4.14, 13.85], [0.48, 7.92, 13.85], [-0.92, 11.41, 15.83], [1.47, 6.98, 16.01], [-3.29, 10.47, 16.01], [3.83, 7.92, 16.2], [-4.75, 3.49, 18.18], [-2.19, 6.98, 18.18], [0.27, 7.63, 18.18], [-2.08, 4.43, 18.18], [3.83, 7.92, 20.16], [-3.29, 10.47, 20.34], [-5.85, 6.98, 20.34], [-0.92, 11.41, 20.52], [-2.19, 6.98, 22.51], [-4.75, 3.49, 22.51], [-2.29, 4.14, 22.51], [0.48, 7.92, 22.51], [-0.92, 11.41, 24.49], [1.47, 6.98, 24.67], [-3.29, 10.47, 24.67], [3.83, 7.92, 24.85], [-4.75, 3.49, 26.84], [-2.19, 6.98, 26.84], [0.27, 7.63, 26.84], [-2.08, 4.43, 26.84], [3.84, 7.92, 28.84], [-3.3, 10.5, 29.04], [1.4, 7.03, 29.07], [-6.08, 4.54, 29.03], [-1.86, 6.73, 30.8], [0.22, 10.44, 30.98], [-2.36, 4.0, 31.2], [0.56, 7.95, 31.31], [-5.84, 4.75, 32.88], [-1.27, 3.26, 33.34], [3.11, 6.68, 53.06], [2.56, 8.6, 53.24], [0.86, 2.66, 52.83], [-8.02, 8.01, 53.19], [0.71, 8.51, 52.37], [0.2, 10.35, 52.33], [5.06, 6.96, 52.36], [-0.9, 2.55, 52.26], [1.52, 5.99, 50.36], [0.96, 8.1, 50.33], [-0.78, 2.18, 50.34], [-0.11, 0.43, 50.33], [0.55, 3.24, 49.53], [0.07, 5.09, 49.45], [3.44, 6.38, 49.47], [-2.46, 2.0, 49.42], [-8.11, 7.72, 47.54], [0.79, 2.86, 47.53], [2.75, 8.6, 47.52], [3.4, 6.84, 47.47], [-1.06, 2.66, 46.66], [-1.53, 4.5, 46.6], [1.84, 5.8, 46.6], [1.06, 8.41, 46.58], [-0.18, 0.19, 44.68], [-0.79, 2.3, 44.67], [1.17, 8.04, 44.67], [1.82, 6.28, 44.61], [-2.64, 2.1, 43.81], [-3.11, 3.95, 43.74], [-7.78, 7.57, 43.74], [0.94, 3.2, 43.72], [3.36, 6.61, 41.83], [-2.37, 1.74, 41.82], [1.05, 2.83, 41.81], [-7.8, 8.05, 41.76], [0.9, 8.52, 40.95], [0.43, 10.37, 40.89], [-9.36, 7.01, 40.89], [-0.63, 2.64, 40.86], [1.75, 6.04, 38.98], [1.14, 8.15, 38.95], [-0.55, 2.27, 38.97], [0.09, 0.49, 38.9], [0.73, 3.29, 38.1], [0.29, 5.13, 38.09], [3.63, 6.44, 38.07], [-2.23, 2.08, 38.04], [-7.94, 7.9, 36.13], [0.94, 2.99, 36.06], [-2.2, 1.7, 36.11], [3.59, 6.92, 36.04], [-0.99, 2.82, 35.15], [-1.39, 4.6, 35.54], [2.04, 5.76, 35.19], [1.23, 8.46, 35.39], [-4.94, 9.0, 53.06], [-5.48, 10.93, 53.24], [-2.06, 11.96, 52.83], [-1.43, 10.34, 53.19], [2.17, 3.85, 52.37], [1.66, 5.7, 52.33], [-2.99, 9.28, 52.36], [-3.82, 11.85, 52.26], [-6.53, 8.32, 50.36], [2.42, 3.45, 50.33], [-3.7, 11.48, 50.34], [-3.03, 9.74, 50.33], [-7.5, 5.56, 49.53], [-7.98, 7.41, 49.45], [-4.6, 8.71, 49.47], [-5.38, 11.3, 49.42], [-1.53, 10.05, 47.54], [-2.13, 12.16, 47.53], [-5.3, 10.93, 47.52], [-4.64, 9.17, 47.47], [-3.98, 11.97, 46.66], [-4.46, 13.81, 46.6], [-6.21, 8.12, 46.6], [2.52, 3.75, 46.58], [-3.11, 9.49, 44.68], [-3.71, 11.6, 44.67], [-6.88, 10.37, 44.67], [-6.22, 8.61, 44.61], [-5.56, 11.41, 43.81], [3.47, 6.27, 43.74], [-1.2, 9.89, 43.74], [-7.1, 5.52, 43.72], [-4.69, 8.93, 41.83], [-5.29, 11.05, 41.82], [-6.99, 5.16, 41.81], [-1.22, 10.38, 41.76], [2.37, 3.87, 40.95], [1.89, 5.72, 40.89], [-2.78, 9.34, 40.89], [-3.56, 11.94, 40.86], [-6.3, 8.39, 38.97], [-6.9, 10.49, 38.92], [-3.46, 11.58, 38.97], [-2.83, 9.79, 38.9], [-7.32, 5.65, 38.07], [-7.75, 7.5, 38.05], [-4.41, 8.75, 38.06], [-5.13, 11.41, 38.06], [-1.28, 10.11, 36.17], [-6.99, 5.23, 36.08], [-5.06, 11.04, 36.15], [-4.43, 9.28, 36.03], [-3.8, 12.1, 35.2], [-9.32, 6.85, 35.55], [-6.05, 8.24, 35.16], [2.71, 3.89, 35.54], [-3.48, 4.35, 53.06], [-4.02, 6.27, 53.24], [-0.6, 7.31, 52.83], [0.03, 5.69, 53.19], [-5.88, 6.18, 52.37], [-6.38, 8.02, 52.33], [-1.53, 4.63, 52.36], [-2.36, 7.2, 52.26], [0.06, 10.64, 50.36], [-5.63, 5.77, 50.33], [-2.24, 6.83, 50.34], [-1.57, 5.08, 50.33], [-0.92, 7.89, 49.53], [-1.39, 9.74, 49.45], [-3.14, 4.06, 49.47], [-3.92, 6.65, 49.42], [-0.07, 5.4, 47.54], [-0.67, 7.51, 47.53], [-3.84, 6.27, 47.52], [-3.18, 4.51, 47.47], [-2.52, 7.31, 46.66], [-2.99, 9.16, 46.6], [0.38, 10.45, 46.6], [-5.52, 6.08, 46.58], [-1.65, 4.84, 44.68], [-2.25, 6.95, 44.67], [-5.41, 5.72, 44.67], [-4.76, 3.96, 44.61], [-4.1, 6.76, 43.81], [-4.57, 8.6, 43.74], [0.26, 5.24, 43.74], [-0.52, 7.85, 43.72], [-3.22, 4.28, 41.83], [-3.83, 6.39, 41.82], [-0.41, 7.49, 41.81], [0.24, 5.72, 41.76], [-5.68, 6.2, 40.95], [-6.15, 8.04, 40.89], [-1.32, 4.68, 40.89], [-2.09, 7.29, 40.86], [-4.86, 3.72, 38.99], [-5.46, 5.85, 38.94], [-2.01, 6.91, 38.98], [-1.38, 5.13, 38.9], [-0.7, 7.93, 38.11], [-1.15, 9.76, 38.08], [-2.98, 4.1, 38.08], [-3.69, 6.74, 38.09], [0.15, 5.43, 36.17], [-0.45, 7.51, 36.09], [-3.67, 6.39, 36.15], [-3.12, 4.58, 36.08], [-2.31, 7.33, 35.27], [-2.7, 9.07, 35.53], [-4.54, 3.35, 35.14], [-5.42, 6.42, 35.55]], "largest_force_eV_per_A": 0.019}, "notes_on_the_results": {"warnings": ["Cu₂HgSiTe₄'s bare levels, and so the dipole, are those of its partly filled plane, and may be far from a real surface's. So may the line-up, where the crystals hardly bond."]}, "run_times": ["structure search with the learned potential PET-MAD and D3 (264 atoms): 530 s on 16 vCPUs (AMD EPYC).", "r²SCAN+rVV10 potentials and edges of a bulk crystal in our DFT code, 2 runs (8 atoms): 4 to 10 s each on 16 vCPUs (AMD EPYC).", "HSE06 band edges of a bulk crystal in our DFT code, 2 runs (8 atoms): 5 to 24 s each on 16 vCPUs (AMD EPYC).", "r²SCAN+rVV10 relaxation of a slab in our DFT code, 3 runs (96 to 264 atoms): 126 to 2,248 s each on 16 vCPUs (Intel Xeon).", "r²SCAN+rVV10 single point of a slab in our DFT code, 3 runs (96 to 264 atoms): 158 to 1,182 s each on 16 vCPUs (Intel Xeon)."]}